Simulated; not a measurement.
{"formula": "Rb6AsP", "space_group": "P-6m2", "property": "Bader charges", "method": {"name": "r²SCAN+rVV10, with Bader's analysis of the density", "program": "our DFT code", "known_error": "In our tests on over 100 crystals, our DFT code's and VASP's mean charges of an element differed by 0.01 e in the median, and by about 0.3 e at most, in perchlorates, where our DFT code's match a calculation with all the electrons."}, "notes": ["A Bader charge is not an oxidation state: in a salt it's usually smaller, and in an alloy it also counts how the atoms share the space.", "Our own script averages the atoms' charges, and gives any maximum of the density on a bond between two like atoms of a non-metal or metalloid to those atoms."], "caution": "The crystal's structure or ground state is in some doubt; see the notes after the results.", "values": {"mean_charges_e": {"Rb": 0.66, "As": -1.98, "P": -2.0}, "mean_basin_volumes_Å3": {"Rb": 34.1, "As": 61.3, "P": 58.6}}, "structure": {"cell": {"a": 5.966, "c": 10.526}, "sites": [["Rb", "1a", 0, 0, 0], ["Rb", "1b", 0, 0, 0.5], ["Rb", "2h", "1/3", "2/3", 0.3337], ["Rb", "2i", "2/3", "1/3", 0.1706], ["As", "1c", "1/3", "2/3", 0], ["P", "1f", "2/3", "1/3", 0.5]], "relaxed_in": "r²SCAN+rVV10", "starting_structure": "a guess, made by putting other elements into another crystal's structure, and relaxing or resizing it with learned potentials"}, "ground_state": {"method": "r²SCAN+rVV10", "program": "our DFT code", "energy_above_hull_meV_per_atom": 2, "magnetic_order": "none"}, "notes_on_the_results": {"notes": ["The remaining notes are on the crystal's structure and ground state.", "In r²SCAN+rVV10, a gap as narrow as this crystal's is often half the real one, or less."]}, "run_times": {"this_property": ["Our DFT code, r²SCAN+rVV10 single point with Bader charges (8 atoms, 196 k-points): 34 s on 4 vCPUs (Intel Xeon)."]}}